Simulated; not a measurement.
{"formula": "Lu3Y5O12", "space_group": "P1", "property": "elastic stiffness", "method": {"name": "r²SCAN, from the stresses under strains of about 1% with the atoms relaxed, at 0 K", "program": "dft", "known_error": "In our tests of r²SCAN on semiconductors and insulators without moments, the bulk modulus was typically 6% from the measured one (167 crystals), and the shear modulus 4%, mostly too high (57)."}, "notes": ["The constants are the independent ones, in Voigt's notation, with x along a and y in the plane of a and b.", "The first three moduli are a polycrystal's, as Hill's means of Reuss's and Voigt's bounds, and they give the sound speeds and the Debye temperature. The hydrostatic bulk modulus is a single crystal's, in the limit of zero pressure. The minimum conductivity is Cahill's estimate of what vibrations alone would carry in the same solid fully disordered, at high temperature, and isn't the crystal's.", "An elastically stable crystal can still have unstable vibrations.", "The remaining notes are on the crystal's structure and ground state.", "The gap in r²SCAN is typically 20 to 30% too narrow, by our tests."], "values": {"bulk_modulus_GPa": 155, "shear_modulus_GPa": 69.1, "young_modulus_GPa": 180, "poisson_ratio": 0.31, "elastically_stable": true, "elastic_constants_GPa": {"C11": 258, "C12": 103, "C13": 102, "C22": 250, "C23": 110, "C33": 252, "C44": 71.7, "C55": 64.6, "C66": 64.5, "C14": 0.4, "C15": 0.4, "C16": -0.4, "C24": -0.1, "C25": -0.2, "C26": -8.3, "C34": -0.6, "C35": -0.6, "C36": 9.6, "C45": 9.7, "C46": -0.2, "C56": -0.1}, "density_g_per_cm3": 6.64, "hydrostatic_bulk_modulus_GPa": 155, "bulk_modulus_bounds_GPa": [155, 155], "shear_modulus_bounds_GPa": [68.4, 69.8], "universal_anisotropy_index": 0.1, "bulk_over_shear_modulus": 2.24, "young_moduli_along_x_y_z_GPa": [200, 184, 186], "linear_compressibilities_along_x_y_z_per_TPa": [2.16, 2.16, 2.15], "longitudinal_sound_speed_km_per_s": 6.1, "transverse_sound_speed_km_per_s": 3.23, "mean_sound_speed_km_per_s": 3.61, "debye_temperature_K": 440, "minimum_lattice_thermal_conductivity_W_per_m_K": 1.2}, "structure": {"cell": {"a": 9.106, "b": 9.097, "c": 9.114, "alpha": 109.45, "beta": 109.54, "gamma": 109.42}, "sites": [["Lu", "1a", 0, 0, 0], ["Lu", "1a", 0.0335, 0.8156, 0.2806], ["Lu", "1a", 0.2481, 0.7827, 0.9656], ["Lu", "1a", 0.314, 0.2822, 0.5297], ["Lu", "1a", 0.533, 0.7504, 0.7176], ["Lu", "1a", 0.8152, 0.2813, 0.0314], ["Y", "1a", 0.0323, 0.315, 0.782], ["Y", "1a", 0.0653, 0.564, 0.4988], ["Y", "1a", 0.2815, 0.5325, 0.2494], ["Y", "1a", 0.2835, 0.0317, 0.7475], ["Y", "1a", 0.5009, 0.5013, 0.9977], ["Y", "1a", 0.5302, 0.2482, 0.2148], ["Y", "1a", 0.5627, 0.0638, 0.4984], ["Y", "1a", 0.7519, 0.7831, 0.4685], ["Y", "1a", 0.7823, 0.5343, 0.7528], ["Y", "1a", 0.7819, 0.0306, 0.2456], ["O", "1a", 0.0103, 0.5241, 0.7083], ["O", "1a", 0.0131, 0.7931, 0.5188], ["O", "1a", 0.026, 0.7645, 0.0243], ["O", "1a", 0.0384, 0.5629, 0.2333], ["O", "1a", 0.0533, 0.2588, 0.0108], ["O", "1a", 0.0565, 0.0769, 0.2795], ["O", "1a", 0.2403, 0.2614, 0.7339], ["O", "1a", 0.2458, 0.0407, 0.9849], ["O", "1a", 0.2727, 0.4885, 0.4783], ["O", "1a", 0.2932, 0.5785, 0.0209], ["O", "1a", 0.3095, 0.0199, 0.5048], ["O", "1a", 0.3288, 0.8035, 0.7645], ["O", "1a", 0.5073, 0.9856, 0.2133], ["O", "1a", 0.5105, 0.8033, 0.4935], ["O", "1a", 0.5218, 0.5017, 0.2592], ["O", "1a", 0.5402, 0.3045, 0.4786], ["O", "1a", 0.5511, 0.5452, 0.7886], ["O", "1a", 0.5562, 0.2713, 0.9763], ["O", "1a", 0.7394, 0.0008, 0.9742], ["O", "1a", 0.7563, 0.7614, 0.2058], ["O", "1a", 0.7706, 0.2926, 0.7839], ["O", "1a", 0.7958, 0.7757, 0.7222], ["O", "1a", 0.8136, 0.3018, 0.2888], ["O", "1a", 0.8238, 0.0638, 0.518]], "relaxed_in": "r²SCAN", "starting_structure": "a guess, made by putting other elements into another crystal's structure, and relaxing or resizing it with learned potentials"}, "ground_state": {"method": "r²SCAN", "program": "dft", "energy_above_hull_meV_per_atom": 2, "magnetic_order": "none"}, "run_times": {"this_property": ["r²SCAN relaxation in a fixed cell for the elastic constants, 13 runs (40 atoms, 48 k-points): from 73 s to 1.7 min (both of those: 4 steps) on 16 vCPUs (AMD EPYC), summing to 19 min."]}}